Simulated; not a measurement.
{"series": "Competing phases: perovskite BaTiO₃ with 4 M for Ba and 4 Al for Ti in 8 formula units, with its cations in a quasi-random order, stress-free", "what_changes": "M", "about": "These values are gathered from the members' own records, and the series may have further members that aren't given here. A pair of members is compared in the methods that have both. The methods disagree on it if two put it in opposite orders, each by more than any stated margin, and it's otherwise too close to tell if one is within that margin. Signs are counted likewise. A percentage is null where the mean size is within the margin. Agreement between methods doesn't show that they're right.", "quantities": [{"quantity": "its energy over the compounds into which it could split, in meV per formula unit", "methods_and_checks": ["DFT in VASP at 0 K, in small ordered cells, from structures that the learned potential PET-MAD proposed. Each functional has its own relaxations, but for HSE06, which is on the r²SCAN+rVV10 structures. For such cells it has no check against measurements. A doped cell is one arrangement in one shape of cell, either of which can decide the sign of a change."], "members": [{"member": "La", "note": "As the cell repeats, its added La and Al atoms form an endless network of sites under 4 Å apart.", "r²SCAN+rVV10": 175.2, "PBEsol": 155.1, "LDA": 148.3, "HSE06": 172.6}, {"member": "Nd", "note": "As the cell repeats, its added Nd and Al atoms form an endless network of sites under 4 Å apart. ", "r²SCAN+rVV10": 257.5, "PBEsol": 226.1, "LDA": 221.2, "HSE06": 270.3}, {"member": "Y", "note": "As the cell repeats, its added Y and Al atoms form an endless network of sites under 4 Å apart.", "r²SCAN+rVV10": 467.0, "PBEsol": 416.3, "LDA": 424.1, "HSE06": 457.9}], "agreement": {"margin": 1.5, "all methods": {"on_each_member's_sign": {"agree": 3, "disagree": 0}, "on_each_pair's_order": {"agree": 3, "disagree": 0}}, "PBEsol against r²SCAN+rVV10": {"on_each_member's_sign": {"agree": 3, "disagree": 0}, "on_each_pair's_order": {"agree": 3, "disagree": 0}, "mean_difference": -34.1, "mean_absolute_difference_as_percent_of_the_mean_size": 11.4, "mean_absolute_difference_in_changes_between_members_as_percent_of_their_mean_size": 10.5}, "LDA against r²SCAN+rVV10": {"on_each_member's_sign": {"agree": 3, "disagree": 0}, "on_each_pair's_order": {"agree": 3, "disagree": 0}, "mean_difference": -35.4, "mean_absolute_difference_as_percent_of_the_mean_size": 11.8, "mean_absolute_difference_in_changes_between_members_as_percent_of_their_mean_size": 5.5}, "HSE06 against r²SCAN+rVV10": {"on_each_member's_sign": {"agree": 3, "disagree": 0}, "on_each_pair's_order": {"agree": 3, "disagree": 0}, "mean_difference": 0.367, "mean_absolute_difference_as_percent_of_the_mean_size": 2.7, "mean_absolute_difference_in_changes_between_members_as_percent_of_their_mean_size": 7.5}}}]}